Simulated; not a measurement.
{"material": "P-3m1 SrZn₂As₂(0001) on P2₁/c PrCuS₂(001)", "family": "junctions of semiconductors and insulators", "design": {"substrate": "PrCuS2", "film": "SrZn2As2", "fit": 1}, "method": "One abrupt interface between two stoichiometric slabs in vacuum, at 0 K, with the film strained to the substrate. Indices are on the axes of each space group's standard setting. Each crystal was relaxed beforehand in r²SCAN+rVV10 in VASP. The learned potential PET-MAD ranked its faces and endings, and with D3 chose the arrangement, and but for magnetic metals and some other magnets set the film's thinning and inner displacements and each slab's far face, which DFT holds as they are. r²SCAN+rVV10 in our DFT code (PAW, 480 eV, dipole correction) relaxed up to 6 Å on each side of the interface, and the same atoms of each slab alone, for up to three pairs of endings. The values are those of the pair with the highest work of separation less the cost of its two cuts, which is the potential's less what the bare slabs gain in DFT. Band edges are those of the unstrained bulk crystals in HSE06, plus any spin–orbit shift from r²SCAN in VASP, lined up by the atoms' potentials in each slab's middle, and followed to the interface along any field there.", "check_against_measurements": {"summary": "The valence offsets were compared with published measurements on 103 pairs, whatever face was measured, and the conduction offsets on 40, many of them derived from measured gaps. They were 0.91 and 0.93 eV off (root mean square). Half of the valence offsets were within 0.38 eV, but 19 missed by over 1 eV, and the worst by 3.9 eV. Sorted afterwards, those with a face that is said to be made neutral by a partly filled plane, or with a warning of a field, did no better than predicting no change, and those with a gap of over 6 eV were about 1.2 eV off. The work and the dipole are unchecked. About a fifth of the library was added after this comparison: most of its magnets, ordered alloys and semimetals, every crystal of over 24 atoms, and those with Pr, Nd or a noble gas.", "properties": {"valence offset": {"bar": "missed, with a mean error in a change of 0.92 eV, against a bar of 0.35 and 1.76 for predicting no change", "least_change_taken_as_resolved": "0.95 eV"}, "conduction offset": {"bar": "missed, with a mean error in a change of 0.70 eV, against a bar of 0.35 and 1.42 for predicting no change", "least_change_taken_as_resolved": "0.95 eV"}}}, "warnings": ["The 4f electrons of Pr are held in the core, as for a trivalent atom, by pslibrary's PAW files with an added f projector that was set by agreement with VASP.", "In real PrCuS₂, 4f levels can lie inside this gap, which may then be narrower, and neither code has them.", "Nothing tests how far the two crystals would react in time, or whether this interface could be grown. Other faces, endings or oxygen contents can give very different values."], "caution": "Some of these results are doubtful; see the notes after them.", "substrate": {"formula": "PrCuS2", "space_group": "P2_1/c", "lattice_lengths_A": [6.531, 7.22, 6.86], "face": "(001)", "cells_in_the_ending": 1, "outer_planes_before_relaxing": "S, Cu at 0.4 Å, PrS at 1.4 Å, PrS at 2.0 Å (the cut goes through a plane of S₂, and leaves it partly filled, with S)", "on_the_relaxed_bare_face": "each element's outermost atom lies at a depth of 0.0 Å for S, 1.3 Å for Pr and 1.4 Å for Cu", "hse06_gap_eV": 2.06, "r2scan_rvv10_gap_without_spin_orbit_coupling_eV": 1.37, "spin_orbit_coupling_included": true, "bare_ionisation_energy_eV": 5.7, "bare_electron_affinity_eV": 3.65}, "film": {"formula": "SrZn2As2", "space_group": "P-3m1", "lattice_lengths_A": [4.202, 4.202, 7.247], "face": "(0001)", "cells_in_the_ending": 1, "outer_planes_before_relaxing": "Zn, As at 0.7 Å, Sr at 2.7 Å", "on_the_relaxed_bare_face": "each element's outermost atom lies at a depth of 0.0 Å for Zn, 0.3 Å for As and 2.4 Å for Sr", "note": "The lattice lengths are the unstrained crystal's, and the bare levels the strained film's.", "hse06_gap_eV": 1.09, "r2scan_rvv10_gap_without_spin_orbit_coupling_eV": 0.73, "spin_orbit_coupling_included": true, "bare_ionisation_energy_eV": 4.74, "bare_electron_affinity_eV": 3.65}, "fit": "6 cells of SrZn₂As₂(0001) on 2 of PrCuS₂(001), with [1-100] along [010], in 94.3 Å² and 232 atoms; the film is strained by +3.6% and −0.8% in the plane and −0.7% along its normal", "values": {"valence_offset_eV": 0.78, "conduction_offset_eV": -0.19, "work_of_separation_J_per_m2": 0.58, "shortest_distance_across_A": 2.28, "interface_dipole_eV": -0.18, "alignment": "straddling (type I), with the lower conduction edge in SrZn₂As₂ and the higher valence edge in SrZn₂As₂"}, "standard_errors": {}, "definitions": {"valence_offset_eV": "The film's valence edge less the substrate's.", "conduction_offset_eV": "The film's conduction edge less the substrate's.", "work_of_separation_J_per_m2": "The energy to part the interface into two relaxed slabs, with the film still strained.", "shortest_distance_across_A": "The shortest distance between an atom of the substrate and one of the film.", "interface_dipole_eV": "How far joining raises the film's levels against the substrate's, from where a common vacuum level puts them."}, "search": ["the learned potential PET-MAD, with D3's dispersion, relaxed 32 placings, and has a work of separation of 0.63 J/m² for this one", "PrCuS₂ ends, before relaxing and in one cell of its face, in S, Cu at 0.4 Å, PrS at 1.4 Å, PrS at 2.0 Å (the cut goes through a plane of S₂, and leaves it partly filled, with S)", "SrZn₂As₂ ends, before relaxing and in one cell of its face, in Zn, As at 0.7 Å, Sr at 2.7 Å", "the potential has no spin, and was given La in place of Pr"], "other_endings": [], "bonding": "shortest distance across 2.28 Å (Zn–S, the film's atom first); contacts within 1.17 times their covalent radii and 0.7 Å of both atoms' shortest: Zn–S 2.1 per nm² at 2.28–2.31 Å, As–Cu 1.1 per nm² at 2.41 Å, Zn–Cu 1.1 per nm² at 2.64 Å, As–Pr 1.1 per nm² at 3.36 Å", "structure": {"cell_A": [[0.0, 7.22, 0.0], [-13.063, 0.0, 0.0], [0.0, 0.0, 67.2]], "symbols": "S Cu Pr S S Pr Cu S S Cu Pr S S Pr Cu S S Cu Pr S S Pr Cu S S Cu Pr S S Pr Cu S S Cu Pr S S Pr Cu S S Cu Pr S S Pr Cu S S Cu Pr S S Pr Cu S S Cu Pr S S Pr Cu S S Cu Pr S S Pr Cu S S Cu Pr S S Pr Cu S S Cu Pr S S Pr Cu S S Cu Pr S S Pr Cu S S Cu Pr S S Pr Cu S S Cu Pr S S Pr Cu S Zn As Sr As Zn Zn As Sr As Zn Zn As Sr As Zn Zn As Sr As Zn Zn As Sr As Zn Zn As Sr As Zn Zn As Sr As Zn Zn As Sr As Zn Zn As Sr As Zn Zn As Sr As Zn Zn As Sr As Zn Zn As Sr As Zn Zn As Sr As Zn Zn As Sr As Zn Zn As Sr As Zn Zn As Sr As Zn Zn As Sr As Zn Zn As Sr As Zn Zn As Sr As Zn Zn As Sr As Zn Zn As Sr As Zn Zn As Sr As Zn Zn As Sr As Zn Zn As Sr As Zn", "substrate_atoms": 112, "positions_from_the_learned_potential_A": [[-3.9, 5.13, 7.45], [-5.54, 4.7, 8.99], [-4.6, 0.25, 8.79], [-0.67, 6.45, 9.05], [-6.27, 2.62, 9.23], [-2.19, 4.12, 9.43], [-0.88, 1.13, 10.54], [-3.1, 1.68, 10.7], [-4.27, 5.59, 10.88], [-6.53, 6.05, 11.27], [-5.14, 3.19, 12.19], [-1.22, 4.44, 12.42], [-0.12, 0.83, 12.77], [-2.72, 6.86, 12.92], [-1.35, 2.47, 13.88], [-3.58, 1.98, 14.27], [-4.74, 5.24, 14.28], [-0.44, 4.75, 14.67], [-5.59, 0.38, 15.62], [-1.68, 6.39, 15.8], [-0.58, 2.78, 16.14], [-3.2, 3.99, 16.33], [-1.82, 1.14, 17.28], [-4.06, 1.63, 17.66], [-5.21, 5.59, 17.68], [-0.92, 6.08, 18.06], [-6.07, 3.23, 19.02], [-2.16, 4.44, 19.2], [-1.06, 0.83, 19.54], [-3.67, 6.84, 19.72], [-2.3, 2.47, 20.68], [-4.53, 1.98, 21.06], [-5.69, 5.24, 21.08], [-1.39, 4.75, 21.46], [-0.01, 0.38, 22.41], [-2.63, 6.39, 22.6], [-1.53, 2.78, 22.94], [-4.15, 3.99, 23.12], [-2.77, 1.14, 24.07], [-5.0, 1.63, 24.46], [-6.16, 5.59, 24.47], [-1.86, 6.08, 24.86], [-0.49, 3.27, 25.85], [-3.07, 4.47, 26.05], [-2.01, 0.85, 26.34], [-4.62, 6.83, 26.57], [-3.21, 2.46, 27.58], [-5.44, 1.99, 27.87], [-0.07, 5.29, 28.09], [-2.3, 4.78, 28.33], [-1.11, 0.49, 29.21], [-3.58, 6.33, 29.5], [-2.37, 2.92, 29.7], [-5.01, 3.77, 30.04], [-4.31, 7.03, 31.51], [-5.97, 1.35, 31.07], [-10.43, 5.13, 7.45], [-12.07, 4.7, 8.99], [-11.13, 0.25, 8.79], [-7.2, 6.45, 9.05], [-12.8, 2.62, 9.23], [-8.72, 4.12, 9.43], [-7.41, 1.13, 10.54], [-9.63, 1.68, 10.7], [-10.8, 5.59, 10.88], [-13.06, 6.05, 11.27], [-11.67, 3.19, 12.19], [-7.75, 4.44, 12.42], [-6.65, 0.83, 12.77], [-9.25, 6.86, 12.92], [-7.88, 2.47, 13.88], [-10.11, 1.98, 14.27], [-11.27, 5.24, 14.28], [-6.97, 4.75, 14.67], [-12.13, 0.38, 15.62], [-8.21, 6.39, 15.8], [-7.11, 2.78, 16.14], [-9.73, 3.99, 16.33], [-8.35, 1.14, 17.28], [-10.59, 1.63, 17.66], [-11.74, 5.59, 17.68], [-7.45, 6.08, 18.06], [-12.6, 3.23, 19.02], [-8.69, 4.44, 19.2], [-7.59, 0.83, 19.54], [-10.21, 6.84, 19.72], [-8.83, 2.47, 20.68], [-11.06, 1.98, 21.06], [-12.22, 5.24, 21.08], [-7.92, 4.75, 21.46], [-6.54, 0.38, 22.41], [-9.16, 6.39, 22.6], [-8.06, 2.78, 22.94], [-10.68, 3.99, 23.12], [-9.3, 1.14, 24.07], [-11.54, 1.63, 24.46], [-12.69, 5.59, 24.47], [-8.39, 6.08, 24.86], [-6.98, 3.26, 25.85], [-9.61, 4.43, 25.96], [-8.52, 0.83, 26.29], [-11.15, 6.8, 26.55], [-9.76, 2.46, 27.41], [-12.02, 2.0, 27.84], [-6.58, 5.2, 28.08], [-8.82, 4.69, 28.18], [-7.62, 0.43, 29.11], [-9.99, 6.18, 29.44], [-9.06, 2.82, 29.65], [-11.64, 3.87, 30.12], [-10.63, 1.09, 29.51], [-12.24, 1.28, 31.07], [-6.81, 4.0, 59.75], [-4.63, 5.19, 59.41], [-4.63, 2.79, 57.32], [-6.81, 3.97, 55.37], [-4.63, 5.16, 54.66], [-6.81, 3.98, 52.79], [-4.63, 5.17, 52.08], [-4.63, 2.76, 50.13], [-6.81, 3.97, 48.17], [-4.63, 5.16, 47.46], [-6.81, 3.98, 45.6], [-4.63, 5.17, 44.89], [-4.63, 2.76, 42.93], [-6.81, 3.97, 40.97], [-4.63, 5.16, 40.27], [-6.81, 3.98, 38.4], [-4.66, 5.16, 37.71], [-4.67, 2.76, 35.72], [-6.8, 4.04, 33.54], [-4.55, 5.13, 33.31], [-11.16, 4.0, 59.75], [-8.99, 5.19, 59.41], [-8.98, 2.79, 57.32], [-11.16, 3.97, 55.37], [-8.98, 5.16, 54.66], [-11.16, 3.98, 52.79], [-8.98, 5.17, 52.08], [-8.98, 2.76, 50.13], [-11.16, 3.97, 48.17], [-8.98, 5.16, 47.46], [-11.16, 3.98, 45.6], [-8.98, 5.17, 44.89], [-8.98, 2.76, 42.93], [-11.16, 3.97, 40.97], [-8.98, 5.16, 40.27], [-11.16, 3.98, 38.4], [-8.98, 5.16, 37.68], [-9.0, 2.76, 35.64], [-11.19, 4.01, 33.46], [-8.98, 5.22, 33.19], [-8.98, 0.39, 59.75], [-6.81, 1.58, 59.41], [-6.8, 6.4, 57.32], [-8.98, 0.36, 55.37], [-6.8, 1.55, 54.66], [-8.98, 0.37, 52.79], [-6.81, 1.56, 52.08], [-6.81, 6.38, 50.13], [-8.98, 0.36, 48.17], [-6.8, 1.55, 47.46], [-8.98, 0.37, 45.6], [-6.81, 1.56, 44.89], [-6.81, 6.38, 42.93], [-8.98, 0.36, 40.97], [-6.8, 1.55, 40.27], [-8.98, 0.37, 38.4], [-6.82, 1.57, 37.68], [-6.85, 6.38, 35.73], [-9.04, 0.37, 33.68], [-6.95, 1.6, 33.1], [-2.45, 4.0, 59.75], [-0.28, 5.19, 59.41], [-0.27, 2.79, 57.32], [-2.45, 3.97, 55.37], [-0.27, 5.16, 54.66], [-2.45, 3.98, 52.79], [-0.27, 5.17, 52.08], [-0.27, 2.76, 50.13], [-2.45, 3.97, 48.17], [-0.27, 5.16, 47.46], [-2.45, 3.98, 45.6], [-0.27, 5.17, 44.89], [-0.27, 2.76, 42.93], [-2.45, 3.97, 40.97], [-0.27, 5.16, 40.27], [-2.45, 3.98, 38.4], [-0.26, 5.16, 37.72], [-0.26, 2.73, 35.77], [-2.46, 3.89, 33.62], [-0.35, 5.16, 33.39], [-0.27, 0.39, 59.75], [-11.16, 1.58, 59.41], [-11.16, 6.4, 57.32], [-0.27, 0.36, 55.37], [-11.16, 1.55, 54.66], [-0.27, 0.37, 52.79], [-11.16, 1.56, 52.08], [-11.16, 6.38, 50.13], [-0.27, 0.36, 48.17], [-11.16, 1.55, 47.46], [-0.27, 0.37, 45.6], [-11.16, 1.56, 44.89], [-11.16, 6.38, 42.93], [-0.27, 0.36, 40.97], [-11.16, 1.55, 40.27], [-0.27, 0.37, 38.4], [-11.15, 1.57, 37.69], [-11.15, 6.37, 35.74], [-0.34, 0.28, 34.0], [-11.25, 1.47, 33.13], [-4.63, 0.39, 59.75], [-2.45, 1.58, 59.41], [-2.45, 6.4, 57.32], [-4.63, 0.36, 55.37], [-2.45, 1.55, 54.66], [-4.63, 0.37, 52.79], [-2.45, 1.56, 52.08], [-2.45, 6.38, 50.13], [-4.63, 0.36, 48.17], [-2.45, 1.55, 47.46], [-4.63, 0.37, 45.6], [-2.45, 1.56, 44.89], [-2.45, 6.38, 42.93], [-4.63, 0.36, 40.97], [-2.45, 1.55, 40.27], [-4.63, 0.37, 38.4], [-2.46, 1.56, 37.7], [-2.46, 6.28, 35.87], [-4.56, 0.28, 33.85], [-2.41, 1.46, 33.43]], "relaxed_positions_A": [[-3.9, 5.13, 7.45], [-5.54, 4.7, 8.99], [-4.6, 0.25, 8.79], [-0.67, 6.45, 9.05], [-6.27, 2.62, 9.23], [-2.19, 4.12, 9.43], [-0.88, 1.13, 10.54], [-3.1, 1.68, 10.7], [-4.27, 5.59, 10.88], [-6.53, 6.05, 11.27], [-5.14, 3.19, 12.19], [-1.22, 4.44, 12.42], [-0.12, 0.83, 12.77], [-2.72, 6.86, 12.92], [-1.35, 2.47, 13.88], [-3.58, 1.98, 14.27], [-4.74, 5.24, 14.28], [-0.44, 4.75, 14.67], [-5.59, 0.38, 15.62], [-1.68, 6.39, 15.8], [-0.58, 2.78, 16.14], [-3.2, 3.99, 16.33], [-1.82, 1.14, 17.28], [-4.06, 1.63, 17.66], [-5.21, 5.59, 17.68], [-0.92, 6.08, 18.06], [-6.07, 3.23, 19.02], [-2.16, 4.44, 19.2], [-1.06, 0.83, 19.54], [-3.67, 6.84, 19.72], [-2.3, 2.47, 20.68], [-4.53, 1.98, 21.06], [-5.69, 5.24, 21.08], [-1.39, 4.75, 21.46], [-0.01, 0.38, 22.41], [-2.63, 6.39, 22.6], [-1.53, 2.78, 22.94], [-4.15, 3.99, 23.12], [-2.77, 1.14, 24.07], [-5.0, 1.63, 24.46], [-6.16, 5.59, 24.47], [-1.86, 6.08, 24.86], [-0.5, 3.28, 25.82], [-3.08, 4.45, 26.0], [-2.01, 0.84, 26.32], [-4.6, 6.81, 26.57], [-3.19, 2.47, 27.52], [-5.44, 1.99, 27.82], [-0.05, 5.28, 28.06], [-2.26, 4.76, 28.39], [-1.12, 0.51, 29.12], [-3.57, 6.33, 29.45], [-2.42, 2.88, 29.68], [-5.03, 3.74, 29.99], [-4.32, 7.04, 31.45], [-6.01, 1.31, 31.01], [-10.43, 5.13, 7.45], [-12.07, 4.7, 8.99], [-11.13, 0.25, 8.79], [-7.2, 6.45, 9.05], [-12.8, 2.62, 9.23], [-8.72, 4.12, 9.43], [-7.41, 1.13, 10.54], [-9.63, 1.68, 10.7], [-10.8, 5.59, 10.88], [-13.06, 6.05, 11.27], [-11.67, 3.19, 12.19], [-7.75, 4.44, 12.42], [-6.65, 0.83, 12.77], [-9.25, 6.86, 12.92], [-7.88, 2.47, 13.88], [-10.11, 1.98, 14.27], [-11.27, 5.24, 14.28], [-6.97, 4.75, 14.67], [-12.13, 0.38, 15.62], [-8.21, 6.39, 15.8], [-7.11, 2.78, 16.14], [-9.73, 3.99, 16.33], [-8.35, 1.14, 17.28], [-10.59, 1.63, 17.66], [-11.74, 5.59, 17.68], [-7.45, 6.08, 18.06], [-12.6, 3.23, 19.02], [-8.69, 4.44, 19.2], [-7.59, 0.83, 19.54], [-10.21, 6.84, 19.72], [-8.83, 2.47, 20.68], [-11.06, 1.98, 21.06], [-12.22, 5.24, 21.08], [-7.92, 4.75, 21.46], [-6.54, 0.38, 22.41], [-9.16, 6.39, 22.6], [-8.06, 2.78, 22.94], [-10.68, 3.99, 23.12], [-9.3, 1.14, 24.07], [-11.54, 1.63, 24.46], [-12.69, 5.59, 24.47], [-8.39, 6.08, 24.86], [-6.99, 3.26, 25.82], [-9.62, 4.43, 25.93], [-8.53, 0.83, 26.26], [-11.14, 6.8, 26.56], [-9.76, 2.44, 27.42], [-12.03, 2.02, 27.8], [-6.56, 5.2, 28.04], [-8.8, 4.67, 28.17], [-7.64, 0.44, 29.0], [-9.98, 6.16, 29.42], [-9.05, 2.83, 29.64], [-11.63, 3.84, 30.08], [-10.56, 1.06, 29.56], [-12.25, 1.25, 31.02], [-6.83, 4.01, 59.72], [-4.66, 5.2, 59.38], [-4.65, 2.79, 57.29], [-6.83, 3.97, 55.34], [-4.65, 5.16, 54.63], [-6.83, 3.99, 52.76], [-4.66, 5.18, 52.05], [-4.65, 2.77, 50.1], [-6.83, 3.97, 48.14], [-4.65, 5.16, 47.43], [-6.83, 3.99, 45.57], [-4.66, 5.18, 44.86], [-4.65, 2.77, 42.9], [-6.83, 3.97, 40.94], [-4.65, 5.16, 40.24], [-6.83, 3.99, 38.37], [-4.68, 5.16, 37.68], [-4.68, 2.76, 35.7], [-6.8, 4.04, 33.5], [-4.56, 5.13, 33.26], [-11.19, 4.01, 59.72], [-9.01, 5.2, 59.38], [-9.01, 2.79, 57.29], [-11.19, 3.97, 55.34], [-9.01, 5.16, 54.63], [-11.19, 3.99, 52.76], [-9.01, 5.18, 52.05], [-9.01, 2.77, 50.1], [-11.19, 3.97, 48.14], [-9.01, 5.16, 47.43], [-11.19, 3.99, 45.57], [-9.01, 5.18, 44.86], [-9.01, 2.77, 42.9], [-11.19, 3.97, 40.94], [-9.01, 5.16, 40.24], [-11.19, 3.99, 38.37], [-9.01, 5.16, 37.65], [-9.01, 2.76, 35.61], [-11.2, 3.99, 33.41], [-9.0, 5.22, 33.15], [-9.01, 0.4, 59.72], [-6.84, 1.59, 59.38], [-6.83, 6.4, 57.29], [-9.01, 0.36, 55.34], [-6.83, 1.55, 54.63], [-9.01, 0.38, 52.76], [-6.83, 1.57, 52.05], [-6.83, 6.38, 50.1], [-9.01, 0.36, 48.14], [-6.83, 1.55, 47.43], [-9.01, 0.38, 45.57], [-6.83, 1.57, 44.86], [-6.83, 6.38, 42.9], [-9.01, 0.36, 40.94], [-6.83, 1.55, 40.24], [-9.01, 0.38, 38.37], [-6.84, 1.57, 37.64], [-6.86, 6.38, 35.68], [-9.06, 0.37, 33.65], [-6.94, 1.57, 33.07], [-2.48, 4.01, 59.72], [-0.3, 5.2, 59.38], [-0.3, 2.79, 57.29], [-2.48, 3.97, 55.34], [-0.3, 5.16, 54.63], [-2.48, 3.99, 52.76], [-0.3, 5.18, 52.05], [-0.3, 2.77, 50.1], [-2.48, 3.97, 48.14], [-0.3, 5.16, 47.43], [-2.48, 3.99, 45.57], [-0.3, 5.18, 44.86], [-0.3, 2.77, 42.9], [-2.48, 3.97, 40.94], [-0.3, 5.16, 40.24], [-2.48, 3.99, 38.37], [-0.28, 5.16, 37.69], [-0.28, 2.74, 35.74], [-2.47, 3.89, 33.61], [-0.35, 5.15, 33.36], [-0.3, 0.4, 59.72], [-11.19, 1.59, 59.38], [-11.19, 6.4, 57.29], [-0.3, 0.36, 55.34], [-11.19, 1.55, 54.63], [-0.3, 0.38, 52.76], [-11.19, 1.57, 52.05], [-11.19, 6.38, 50.1], [-0.3, 0.36, 48.14], [-11.19, 1.55, 47.43], [-0.3, 0.38, 45.57], [-11.19, 1.57, 44.86], [-11.19, 6.38, 42.9], [-0.3, 0.36, 40.94], [-11.19, 1.55, 40.24], [-0.3, 0.38, 38.37], [-11.17, 1.57, 37.65], [-11.16, 6.37, 35.71], [-0.37, 0.27, 33.96], [-11.29, 1.45, 33.1], [-4.66, 0.4, 59.72], [-2.48, 1.59, 59.38], [-2.48, 6.4, 57.29], [-4.65, 0.36, 55.34], [-2.48, 1.55, 54.63], [-4.66, 0.38, 52.76], [-2.48, 1.57, 52.05], [-2.48, 6.38, 50.1], [-4.65, 0.36, 48.14], [-2.48, 1.55, 47.43], [-4.66, 0.38, 45.57], [-2.48, 1.57, 44.86], [-2.48, 6.38, 42.9], [-4.65, 0.36, 40.94], [-2.48, 1.55, 40.24], [-4.66, 0.38, 38.37], [-2.48, 1.57, 37.67], [-2.48, 6.29, 35.85], [-4.57, 0.29, 33.8], [-2.42, 1.46, 33.37]], "largest_force_eV_per_A": 0.039}, "notes_on_the_results": {"warnings": ["PrCuS₂'s bare levels, and so the dipole, are those of its partly filled plane, and may be far from a real surface's. So may the line-up, where the crystals hardly bond.", "The joined cell has rearranged, moving an atom of Cu in PrCuS₂ by 1.6 Å, and another search could end elsewhere."]}, "run_times": ["structure search with the learned potential PET-MAD and D3 (232 atoms): 316 s on 16 vCPUs (AMD EPYC).", "r²SCAN+rVV10 potentials and edges of a bulk crystal in our DFT code, 2 runs (5 to 16 atoms): 5 to 13 s each on 16 vCPUs (AMD EPYC).", "HSE06 band edges of a bulk crystal in our DFT code (16 atoms): 38 s on 16 vCPUs (Intel Xeon).", "HSE06 band edges of a bulk crystal in our DFT code (5 atoms): 7 s on 16 vCPUs (AMD EPYC).", "r²SCAN+rVV10 relaxation of a slab in our DFT code, 3 runs (112 to 232 atoms): 106 to 1,514 s each on 16 vCPUs (Intel Xeon).", "r²SCAN+rVV10 single point of a slab in our DFT code (232 atoms): 339 s on 60 vCPUs (Intel Xeon).", "r²SCAN+rVV10 single point of a slab in our DFT code, 2 runs (112 to 120 atoms): 171 to 526 s each on 16 vCPUs (Intel Xeon)."]}